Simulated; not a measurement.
{"title": "Diffusion of I through Ni₂Al₃, as an interstitial", "series": ["I in intermetallic compounds, between the sites", "Light impurities in Ni₂Al₃, between the sites"], "method": "Plane-wave PAW DFT in VASP 6.6.1, in a neutral periodic cell of the ideal crystal, of fixed size, with no spin–orbit coupling. The supercells have no spin, though PBEsol tested the guest's main structures for a moment. The learned potentials PET-MAD-S 1.6 and PET-OMat-S 1.0 proposed structures and shaped the optimiser's steps, and give none of the values. r²SCAN relaxed them with quicker settings: a coarse 2×2×2 k-mesh, a smearing of 0.2 eV, a cutoff of 400 eV, and softer PAW datasets, some with fewer semicore shells. Those also gave the guest's force constants, by central differences with the host held still. Its final energies are single points at 500 eV, with the recommended or harder datasets, on a 5×5×5 mesh in the coarse mesh's density (Harris's energy), extrapolated from a smearing of 0.1 eV to none. For those each structure was given any symmetry that it had within 0.1 Å, and stretched to those datasets' lattice, which was relaxed at 800 eV. r²SCAN+rVV10, PBEsol and RPBE gave single points at those structures on the coarse mesh, stretched to each one's own lattice (for r²SCAN+rVV10 only to first order, by the pressure), and take r²SCAN's correction for the mesh and its force constants. Each relaxed its own gases and elements.", "search": "Between them the potentials found 53 forms and tried 221 paths. r²SCAN's runs on those that could matter numbered 64 for single points, 4 for relaxations and 7 for searches for saddles. Each new saddle that converged was followed down to its ends. Twenty random cases were searched again, harder and from another seed but with the same potentials. They gave no path that was over 0.02 eV (1%) lower. The guest may push out a host atom that stays near, but the crystal has no other defect. In a real film, grain boundaries are often much faster than the lattice.", "definitions": "A migration barrier is the highest saddle of the lowest path found on which the guest can travel without end in those directions, over its lowest form. Directions are on the conventional cell's three axes. The diffusivity is a lone interstitial's, from harmonic transition-state theory for each hop found, summed over the crystal's network of them. It counts only the guest's own vibrations, and leaves out the host's, tunnelling, recrossing, expansion, melting and changes of phase. The theory fails where a barrier is under a few kT, and an error of 0.1 eV is 0.75 decades at 400 °C. The activation energy and D₀ are those of the tangent to ln D against 1/kT. The permeability is the interstitials' steady flux times a film's thickness, with 1 bar of each named gas on one side and no guest on the other. It assumes a dilute solution, surfaces in equilibrium with the gases, and that no compound of the guest forms, so under a reactive gas it's only a coefficient, to be scaled down to the guest's real activity. A relaxation volume is the defect's swelling of the crystal at a fixed shape: the rise in the cell's pressure times its volume, over the bulk modulus for an even scaling of the perfect crystal. A free crystal's can differ much where the crystal is anisotropic or its atoms shift under pressure, and a small one even in sign. The strain energy is roughly what the even swelling would release, and hasn't been taken off.", "known_errors": "We found no sound measurement for this sort of guest and host, so these values are unchecked. In tests, a still finer mesh moved barriers by up to 0.04 eV (3%) in eight cases, harder datasets at 600 eV by up to 0.01 eV (1%) in six, and a self-consistent density by as much in five. The fine mesh's own correction can be 0.2 eV (about 10%), so the path that the coarse one chose may not be quite the lowest. The cell's size wasn't tested. Relaxation volumes come from the coarse mesh, and were up to 12% off for five interstitials, and probably about 20% for copper's vacancy, though one doubtful test gave 50%. A hop that seemed to lie well under the highest had only one single point, which can miss its top.", "doubts": ["Some of these results are doubtful; see the notes after them."], "host": {"name": "Ni₂Al₃", "structure": "Ni₂Al₃ type", "space_group": "P-3m1 (164)", "r²SCAN lattice constants, Å": [4.002, 4.001, 4.866], "r²SCAN bulk modulus, under a uniform stretch with no relaxation, GPa": 145, "supercell": "90 sites, about 12 Å or more from their images", "formation energy, eV per atom": {"r²SCAN": -0.65, "r²SCAN+rVV10": -0.64, "PBEsol": -0.62, "RPBE": -0.6}, "r²SCAN mean Bader charges, e": {"Ni": -2.64, "Al": 1.76}}, "traps": "In r²SCAN, the Al vacancy binds this guest by 4.21 eV. In r²SCAN, the Ni vacancy binds this guest by 1.34 eV. That vacancy isn't a plain one: with the guest a host atom takes another element's site. With vacancies in equilibrium, r²SCAN has at most about 10^-7 of the guests as interstitials at 400 °C. So a measured diffusivity would be that much lower, unless the guest moves faster with vacancies, which wasn't calculated. Such traps lower the effective diffusivity, but not the steady permeation by interstitials.", "values": {"migration barrier along [0 0 1], eV": {"static": {"r²SCAN": 1.52, "r²SCAN+rVV10": 1.53, "PBEsol": 1.24, "RPBE": 1.19}, "with zero-point energies": {"r²SCAN": 1.51, "r²SCAN+rVV10": 1.52, "PBEsol": 1.23, "RPBE": 1.18}}, "migration barrier in all three dimensions, eV": {"static": {"r²SCAN": 1.55, "r²SCAN+rVV10": 1.56, "PBEsol": 1.24, "RPBE": 1.19}, "with zero-point energies": {"r²SCAN": 1.54, "r²SCAN+rVV10": 1.55, "PBEsol": 1.23, "RPBE": 1.18}}, "agreement": "r²SCAN, r²SCAN+rVV10, PBEsol and RPBE put the lowest static barrier from 1.14 to 1.53 eV, a spread of 26% of r²SCAN's value.", "diffusivity in the fastest direction": {"direction, in r²SCAN at 400 °C": "along [0 0 1]", "log₁₀ D, with D in m²/s": {"100 °C": {"r²SCAN": -27.4, "r²SCAN+rVV10": -27.4, "PBEsol": -23.4, "RPBE": -22.6}, "400 °C": {"r²SCAN": -18.4, "r²SCAN+rVV10": -18.4, "PBEsol": -16.2, "RPBE": -15.8}, "800 °C": {"r²SCAN": -14.2, "r²SCAN+rVV10": -14.2, "PBEsol": -12.9, "RPBE": -12.6}}, "activation energy at 400 °C, eV": {"r²SCAN": 1.5, "r²SCAN+rVV10": 1.5, "PBEsol": 1.19, "RPBE": 1.13}, "log₁₀ D₀ at 400 °C, with D₀ in m²/s": {"r²SCAN": -7.2, "r²SCAN+rVV10": -7.2, "PBEsol": -7.2, "RPBE": -7.3}}, "diffusivity in the slowest direction": {"direction, in r²SCAN at 400 °C": "within the (0 0 1) plane", "log₁₀ D, with D in m²/s": {"100 °C": {"r²SCAN": -28.2, "r²SCAN+rVV10": -28.3, "PBEsol": -23.7, "RPBE": -22.9}, "400 °C": {"r²SCAN": -18.8, "r²SCAN+rVV10": -18.8, "PBEsol": -16.3, "RPBE": -15.9}, "800 °C": {"r²SCAN": -14.4, "r²SCAN+rVV10": -14.5, "PBEsol": -12.9, "RPBE": -12.7}}, "activation energy at 400 °C, eV": {"r²SCAN": 1.56, "r²SCAN+rVV10": 1.57, "PBEsol": 1.21, "RPBE": 1.16}, "log₁₀ D₀ at 400 °C, with D₀ in m²/s": {"r²SCAN": -7.1, "r²SCAN+rVV10": -7.1, "PBEsol": -7.2, "RPBE": -7.2}}, "log₁₀ of the permeability in the fastest direction, in atoms m⁻¹ s⁻¹": {"under I₂": {"100 °C": {"r²SCAN": -63.3, "r²SCAN+rVV10": -59.2, "PBEsol": -49.9, "RPBE": -57.6}, "400 °C": {"r²SCAN": -27.4, "r²SCAN+rVV10": -25.2, "PBEsol": -19.9, "RPBE": -24.1}, "800 °C": {"r²SCAN": -10.6, "r²SCAN+rVV10": -9.2, "PBEsol": -5.9, "RPBE": -8.6}}, "under HI and H₂": {"100 °C": {"r²SCAN": -65.0, "r²SCAN+rVV10": -60.8, "PBEsol": -51.7, "RPBE": -58.8}, "400 °C": {"r²SCAN": -28.6, "r²SCAN+rVV10": -26.2, "PBEsol": -21.1, "RPBE": -25.0}, "800 °C": {"r²SCAN": -11.5, "r²SCAN+rVV10": -10.1, "PBEsol": -6.8, "RPBE": -9.3}}}}, "the lowest form, in r²SCAN": {"form": "The guest is on a site of Al, 0.03 Å from its centre. An atom of Al (4.7 Å from the guest) lies off the sites, or shares one.", "guest's nearest atoms' distances, Å": {"Ni": [2.49, 2.49, 2.5, 2.5, 2.52, 2.56], "Al": [2.96, 2.98, 3.0, 3.02, 3.02, 3.03]}, "guest's Bader charge, e": -0.4, "guest's Bader volume, Å³": 22.2, "quanta of the guest's vibrations, meV": [12, 21, 23], "relaxation volume, Å³": 19.1, "strain energy of the fixed cell, eV": 0.14, "atoms around the guest (x y z from it, Å)": "Ni -0.04 -2.37 -0.76; Ni 2.04 1.21 -0.75; Ni -0.02 2.39 0.72; Ni -2.07 1.19 -0.74; Ni -2.11 -1.18 0.72; Ni 2.04 -1.32 0.79; Al -0.25 -2.39 1.73; Al 2.10 -1.16 -1.77; Al 2.08 1.29 1.74; Al -2.13 1.23 1.74; Al -0.02 2.45 -1.77; Al -2.14 -1.20 -1.78"}, "the highest saddle for travel along [0 0 1], in r²SCAN": {"on a hop in which": "an atom of Al moves 2.33 Å and an atom of Al moves 2.3 Å", "form": "The guest is on a site of Al, 0.15 Å from its centre. Site with no atom of its own within 0.7 Å: Al (4.0 Å from the guest). An atom of Al (3.2 Å from the guest) lies off the sites, or shares one. An atom of Al (4.5 Å from the guest) lies off the sites, or shares one.", "guest's nearest atoms' distances, Å": {"Ni": [2.46, 2.46, 2.47, 2.53, 2.54, 2.57], "Al": [2.93, 2.95, 2.95, 3.07, 3.16, 3.17, 3.18]}, "guest's Bader charge, e": -0.4, "guest's Bader volume, Å³": 21.6, "quanta of the guest's vibrations, meV": [12, 22, 22], "relaxation volume, Å³": 21.9, "strain energy of the fixed cell, eV": 0.18, "atoms around the guest (x y z from it, Å)": "Ni 0.00 -2.39 -0.60; Ni -2.07 1.20 -0.58; Ni 2.07 1.20 -0.58; Ni -2.06 -1.18 0.87; Ni 2.08 -1.19 0.86; Ni 0.03 2.35 1.03; Al 0.01 2.46 -1.59; Al -2.15 -1.20 -1.62; Al 2.12 -1.25 -1.63; Al -0.02 -2.41 1.90; Al 2.34 1.04 1.85; Al -0.05 0.80 3.07; Al -2.25 1.23 1.88"}, "the highest saddle for travel in all three dimensions, in r²SCAN": {"on a hop in which": "an atom of Al moves 2.45 Å and the guest moves 2.21 Å", "form": "The guest lies 2.09 Å from the nearest site, which is one of Al.", "guest's nearest atoms' distances, Å": {"Ni": [2.57, 2.63, 2.84, 2.99, 3.12, 3.19], "Al": [2.58, 2.6, 2.74, 2.74, 2.83, 2.87, 2.88, 2.9]}, "guest's Bader charge, e": -1.07, "guest's Bader volume, Å³": 23.7, "quanta of the guest's vibrations across the path, meV": [15, 20], "relaxation volume, Å³": 22.7, "strain energy of the fixed cell, eV": 0.19, "atoms around the guest (x y z from it, Å)": "Ni -1.84 0.79 1.61; Al 0.54 2.43 0.67; Al -2.33 0.77 -0.85; Ni 0.18 1.96 -1.74; Al 2.48 0.82 -0.84; Al -2.00 -1.74 0.67; Al 0.16 -0.34 2.81; Ni 2.17 0.85 1.63; Al 2.28 -1.61 0.66; Al 0.17 -0.34 -2.85; Al 0.19 -2.78 -0.81; Ni -1.87 -1.48 -1.79; Ni 0.15 -2.64 1.65; Ni 2.18 -1.48 -1.80"}, "path": {"about": "These hops can be repeated without end, with any steps between forms that differ by under 0.35 Å, which are taken to have no barrier and aren't listed. Energies here are r²SCAN's with the quicker settings, which can be 0.1 eV or more off, over form A, which is the lowest. A form with no energy wasn't fully relaxed in DFT, and its shape may be a learned potential's. A is in none of these hops, so the barrier includes their forms' height over it, and reaching them from A may cost more.", "forms": {"A": {"energy, eV": 0.0, "form": "The guest is on a site of Al, 0.03 Å from its centre. An atom of Al (4.7 Å from the guest) lies off the sites, or shares one.", "guest's nearest atoms' distances, Å": {"Ni": [2.49, 2.49, 2.5, 2.5, 2.52, 2.56], "Al": [2.96, 2.98, 3.0, 3.02, 3.02, 3.03]}}, "B": {"energy, eV": 0.1, "form": "The guest is on a site of Al, 0.28 Å from its centre. An atom of Al (2.8 Å from the guest) lies off the sites, or shares one.", "guest's nearest atoms' distances, Å": {"Ni": [2.42, 2.48, 2.56, 2.64, 2.64], "Al": [2.8, 2.83, 3.0, 3.0, 3.06, 3.06]}}, "C": {"energy, eV": null, "form": "The guest lies 2.16 Å from the nearest site, which is one of Al.", "guest's nearest atoms' distances, Å": {"Al": [2.66, 2.67, 2.67, 2.74, 2.74, 2.75, 2.79, 2.97], "Ni": [2.67, 2.68, 2.7, 3.04, 3.05, 3.06]}}}, "hops": [{"from": "B", "to": "C", "in which": "an atom of Al moves 2.45 Å and the guest moves 2.21 Å", "top, eV": 1.47}, {"from": "C", "to": "B", "in which": "an atom of Al moves 2.45 Å and the guest moves 2.21 Å", "top, eV": 1.47}]}, "notes_on_the_results": {"doubts": ["In the lowest interstitial at least one of the host's atoms has left its own site, which may take a high barrier. The values assume that such an atom stays near, though it may go off altogether and leave the guest with a vacancy. By the quicker settings, the guest in the undisturbed crystal lies about 1.4 eV higher, and would have a higher solution energy, a stronger binding to vacancies and perhaps a lower barrier, by up to that much.", "At a limiting saddle it's mostly the host's atoms that move, so its prefactor assumes a quantum of 20 meV for them."]}, "run_times": ["a perfect crystal, relaxed in r²SCAN in VASP, 4 runs (1 to 5 atoms): 50 to 690 s each on 32 vCPUs (AMD EPYC).", "a perfect crystal, relaxed in PBEsol in VASP, 3 runs (1 to 5 atoms): 27 to 239 s each on 32 vCPUs (AMD EPYC, Intel Xeon).", "a perfect crystal, relaxed in RPBE in VASP, 3 runs (1 to 5 atoms): 27 to 380 s each on 32 vCPUs (AMD EPYC).", "a perfect crystal, relaxed in r²SCAN+rVV10 in VASP, 3 runs (1 to 5 atoms): 52 to 560 s each on 32 vCPUs (AMD EPYC, Intel Xeon).", "a reference gas, relaxed in r²SCAN in VASP, with its vibrations, 3 runs (2 atoms): 191 to 381 s each on 16 vCPUs (AMD EPYC, Intel Xeon).", "a reference gas, relaxed in PBEsol in VASP, with its vibrations, 3 runs (2 atoms): 65 to 195 s each on 16 vCPUs (AMD EPYC).", "a reference gas, relaxed in RPBE in VASP, with its vibrations, 3 runs (2 atoms): 65 to 102 s each on 16 vCPUs (AMD EPYC).", "a reference gas, relaxed in r²SCAN+rVV10 in VASP, with its vibrations, 3 runs (2 atoms): 435 to 550 s each on 16 vCPUs (AMD EPYC, Intel Xeon).", "single points in r²SCAN and r²SCAN+rVV10 in VASP, with Bader charges by critic2, and r²SCAN's levels on the fine mesh, 8 runs (90 to 91 atoms): 1,713 to 4,356 s each on 32 vCPUs (AMD EPYC, Intel Xeon).", "a PBEsol single point in VASP, on the coarse mesh, 8 runs (90 to 91 atoms): 410 to 696 s each on 16 vCPUs (AMD EPYC, Intel Xeon).", "a RPBE single point in VASP, on the coarse mesh, 8 runs (90 to 91 atoms): 296 to 608 s each on 16 vCPUs (AMD EPYC, Intel Xeon).", "a search for forms and paths with the learned potential PET-MAD-S 1.6, which only proposes structures (91 atoms): 1,827 s on 8 vCPUs (AMD EPYC).", "a search for forms and paths with the learned potential PET-OMat-S 1.0, which only proposes structures (91 atoms): 839 s on 8 vCPUs (Intel Xeon).", "the choice of the next runs, with any further paths from the learned potential PET-MAD-S 1.6, 12 runs: 2 to 5 s each on 4 vCPUs (AMD EPYC, Intel Xeon).", "a r²SCAN single point in VASP, to screen a proposed structure, 64 runs (91 atoms): 307 to 1,198 s each on 16 vCPUs (AMD EPYC, Intel Xeon).", "a r²SCAN relaxation in VASP, with the guest's force constants, 4 runs (91 atoms): 1,138 to 1,789 s each on 32 vCPUs (AMD EPYC).", "a r²SCAN search for a saddle in VASP, with the guest's force constants and a descent to its ends, 6 runs (91 atoms): 1,050 to 8,433 s each on 32 vCPUs (AMD EPYC).", "a r²SCAN search for a saddle in VASP, from an elastic band, with the guest's force constants and a descent to its ends (91 atoms): 11,549 s on 32 vCPUs (Intel Xeon).", "PBEsol single points in VASP, with and without spin, 2 runs (91 atoms): 935 to 997 s each on 16 vCPUs (Intel Xeon)."]}